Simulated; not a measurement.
{"material": "P-6m2 WN(10-10) on F-43m InP(110)", "family": "metals on semiconductors and insulators", "design": {"substrate": "InP", "film": "WN", "fit": 1}, "method": "One abrupt interface between two stoichiometric slabs in vacuum, at 0 K, with the film strained to the substrate. Indices are on the axes of each space group's standard setting. Each crystal was relaxed beforehand in r²SCAN+rVV10 in VASP. The learned potential PET-MAD ranked its faces and endings, and with D3 chose the arrangement, and but for magnetic metals and some other magnets set the film's thinning and inner displacements and each slab's far face, which DFT holds as they are. r²SCAN+rVV10 in our DFT code (PAW, 480 eV, dipole correction) relaxed up to 6 Å on each side of the interface, and the same atoms of each slab alone, for up to three pairs of endings. The values are those of the pair with the highest work of separation less the cost of its two cuts, which is the potential's less what the bare slabs gain in DFT. Band edges are those of the unstrained bulk crystals in HSE06, plus any spin–orbit shift from r²SCAN in VASP, lined up by the atoms' potentials in each slab's middle, and followed to the interface along any field there.", "check_against_measurements": {"summary": "The barriers were compared with published measurements on 249 pairs, whatever face was measured and with a pair's two barriers related by its measured gap, and were 0.45 eV off for electrons and 0.53 for holes (root mean square), with the largest misses on wide gaps. Their differences between two substrates under one metal beat predicting none, though for electrons only narrowly without the gaps of over 5 eV, but those between two metals on one substrate didn't: they were 0.44 eV off against 0.38, though 70% of those measured at 0.2 eV or more had the right sign. The works were compared with those of 62 pairs, mostly from liquid drops on ceramics or glass and then raised by 28% (the median by which the solid metals' calculated surface energies exceed their liquids' measured surface tensions), and were 0.76 J/m² too high on average, most of all on nitrides, SiC and diamond, and their differences were worse than predicting none (1.04 against 0.54 J/m²). The dipole is unchecked. Where two metals' barriers were calculated to differ by 0.65 eV or more, the measured difference was typically a third of that, so a ranking of metals is the calculation's, and may not hold in real contacts. The 25 electron barriers that were calculated at 0.6 eV or less, with 1.5 eV or more for holes, were 0.5 eV too low on average. About a fifth of the library was added after this comparison: most of its magnets, ordered alloys and semimetals, every crystal of over 24 atoms, and those with Pr, Nd or a noble gas. Eleven electron barriers with those metals, seven of them Cr's, were then 0.77 eV off, or 0.43 without Cr on BN, which was 2.2 eV too low. Three more were stopped unfinished.", "properties": {"electron barrier": {"bar": "missed, with an error in a change of substrate of 0.63 eV, against a bar of 0.40 and 1.31 for predicting no change", "least_change_taken_as_resolved": "0.65 eV"}, "hole barrier": {"bar": "missed, with an error in a change of substrate of 0.80 eV, against a bar of 0.40 and 1.71 for predicting no change", "least_change_taken_as_resolved": "0.8 eV"}}, "failed": {"a barrier's change between two metals on one substrate": "an error of 0.44 eV, against a bar of 0.40 and 0.38 for predicting no change", "work of separation": "an error in a change of 1.04 J/m², against a bar of 0.45 and 0.54 for predicting no change"}}, "known_limit": "Against measurements of liquid metals on crystals with a gap, this method's works of separation did worse than predicting no change. They are those of ideal, clean faces, and can be many times the measured ones, above all on diamond, SiC and nitrides. Our DFT code often warns that a k-mesh, which is shifted off Γ, lacks the crystal's symmetry. For 107 bulk crystals with that warning, the HSE06 gaps were within 0.1 eV of VASP's. Its effect on the slabs is untested.", "warnings": ["Nothing tests how far the two crystals would react in time, or whether this interface could be grown. Other faces, endings or oxygen contents can give very different values."], "substrate": {"formula": "InP", "space_group": "F-43m", "lattice_lengths_A": [5.886, 5.886, 5.886], "face": "(110)", "cells_in_the_ending": 1, "outer_planes_before_relaxing": "InP, InP at 2.1 Å", "on_the_relaxed_bare_face": "each element's outermost atom lies at a depth of 0.0 Å for P and 0.7 Å for In", "hse06_gap_eV": 1.38, "r2scan_rvv10_gap_without_spin_orbit_coupling_eV": 1.06, "spin_orbit_coupling_included": true, "bare_ionisation_energy_eV": 5.61, "bare_electron_affinity_eV": 4.23}, "film": {"formula": "WN", "space_group": "P-6m2", "lattice_lengths_A": [2.845, 2.845, 2.888], "face": "(10-10)", "cells_in_the_ending": 1, "outer_planes_before_relaxing": "N, W at 0.8 Å, N at 2.5 Å", "on_the_relaxed_bare_face": "each element's outermost atom lies at a depth of 0.0 Å for N and 0.7 Å for W", "note": "The lattice lengths are the unstrained crystal's, and the bare levels the strained film's.", "bare_work_function_eV": 5.2}, "fit": "6 cells of WN(10-10) on 2 of InP(110), with [0001] along [001], in 49.0 Å² and 104 atoms; the film is strained by +1.9% and −2.5% in the plane and +0.3% along its normal", "values": {"electron_barrier_eV": 0.55, "hole_barrier_eV": 0.84, "work_of_separation_J_per_m2": 0.61, "shortest_distance_across_A": 2.44, "interface_dipole_eV": 0.42}, "standard_errors": {}, "definitions": {"electron_barrier_eV": "The substrate's conduction edge less the Fermi level.", "hole_barrier_eV": "The Fermi level less the substrate's valence edge.", "work_of_separation_J_per_m2": "The energy to part the interface into two relaxed slabs, with the film still strained.", "shortest_distance_across_A": "The shortest distance between an atom of the substrate and one of the film.", "interface_dipole_eV": "How far joining raises the film's levels against the substrate's, from where a common vacuum level puts them."}, "search": ["the learned potential PET-MAD, with D3's dispersion, relaxed 32 placings, and has a work of separation of 0.43 J/m² for this one", "InP ends, before relaxing and in one cell of its face, in InP, InP at 2.1 Å", "WN ends, before relaxing and in one cell of its face, in N, W at 0.8 Å, N at 2.5 Å"], "other_endings": [], "bonding": "shortest distance across 2.44 Å (W–P, the film's atom first); contacts within 1.17 times their covalent radii and 0.7 Å of both atoms' shortest: W–P 2.0 per nm² at 2.44 Å", "structure": {"cell_A": [[0.0, 5.886, 0.0], [-8.324, 0.0, 0.0], [0.0, 0.0, 48.0]], "symbols": "In P In P In P In P In P In P In P In P In P In P In P In P In P In P In P In P In P In P In P In P In P In P W N W N W N W N W N W N W N W N W N W N W N W N W N W N W N W N W N W N W N W N W N W N W N W N W N W N W N W N W N W N", "substrate_atoms": 44, "positions_from_the_learned_potential_A": [[-4.16, 5.47, 7.71], [-2.08, 4.23, 7.05], [-2.08, 2.93, 9.27], [-4.16, 1.47, 9.37], [-4.16, 5.87, 11.47], [-2.08, 4.38, 11.41], [-2.08, 2.94, 13.51], [-4.16, 1.47, 13.51], [-4.16, 0.0, 15.59], [-2.08, 4.41, 15.59], [-2.08, 2.94, 17.67], [-4.16, 1.47, 17.67], [-4.16, 0.0, 19.76], [-2.08, 4.41, 19.76], [-2.08, 2.94, 21.84], [-4.16, 1.47, 21.84], [-4.16, 0.0, 23.92], [-2.08, 4.41, 23.93], [-2.09, 2.87, 25.97], [-4.2, 1.5, 26.01], [-4.25, 5.77, 27.96], [-2.11, 4.4, 27.98], [-0.0, 5.47, 7.71], [-6.24, 4.23, 7.05], [-6.24, 2.93, 9.27], [-8.32, 1.47, 9.37], [-8.32, 5.87, 11.47], [-6.24, 4.38, 11.41], [-6.24, 2.94, 13.51], [0.0, 1.47, 13.51], [0.0, 0.0, 15.59], [-6.24, 4.41, 15.59], [-6.24, 2.94, 17.67], [0.0, 1.47, 17.67], [0.0, 0.0, 19.76], [-6.24, 4.41, 19.76], [-6.24, 2.94, 21.84], [0.0, 1.47, 21.84], [-0.01, 0.01, 23.92], [-6.25, 4.44, 23.87], [-6.25, 3.01, 25.95], [-8.31, 1.49, 26.02], [-8.28, 5.75, 27.97], [-6.25, 4.28, 28.1], [-2.15, 4.13, 40.95], [-3.53, 5.6, 40.23], [-3.54, 4.13, 38.57], [-4.92, 5.61, 37.72], [-2.15, 4.13, 36.1], [-3.53, 5.6, 35.27], [-3.53, 4.13, 33.61], [-4.9, 5.57, 32.83], [-2.13, 4.06, 30.36], [-3.59, 5.68, 30.35], [-2.15, 1.19, 40.95], [-3.53, 2.66, 40.23], [-3.54, 1.19, 38.57], [-4.92, 2.66, 37.72], [-2.15, 1.19, 36.1], [-3.53, 2.66, 35.27], [-3.53, 1.19, 33.64], [-4.9, 2.68, 32.84], [-2.14, 1.18, 31.21], [-3.56, 2.59, 30.39], [-4.92, 4.13, 40.95], [-6.31, 5.6, 40.23], [-6.31, 4.13, 38.57], [-7.7, 5.61, 37.72], [-4.92, 4.13, 36.1], [-6.31, 5.6, 35.27], [-6.31, 4.13, 33.62], [-7.71, 5.58, 32.83], [-4.87, 4.14, 31.18], [-6.31, 5.61, 30.54], [-4.92, 1.19, 40.95], [-6.31, 2.66, 40.23], [-6.31, 1.19, 38.57], [-7.7, 2.66, 37.72], [-4.92, 1.19, 36.1], [-6.31, 2.66, 35.27], [-6.31, 1.19, 33.62], [-7.71, 2.69, 32.84], [-4.92, 1.21, 31.16], [-6.31, 2.64, 30.53], [-7.69, 4.13, 40.95], [-0.76, 5.6, 40.23], [-0.76, 4.13, 38.57], [-2.15, 5.61, 37.72], [-7.69, 4.13, 36.1], [-0.76, 5.6, 35.27], [-0.76, 4.13, 33.62], [-2.14, 5.68, 32.87], [-7.73, 4.14, 31.19], [-0.69, 5.68, 30.35], [-7.69, 1.19, 40.95], [-0.76, 2.66, 40.23], [-0.76, 1.19, 38.57], [-2.15, 2.66, 37.72], [-7.69, 1.19, 36.1], [-0.76, 2.66, 35.27], [-0.76, 1.19, 33.64], [-2.14, 2.58, 32.87], [-7.68, 1.2, 31.16], [-0.72, 2.58, 30.39]], "relaxed_positions_A": [[-4.16, 5.47, 7.71], [-2.08, 4.23, 7.05], [-2.08, 2.93, 9.27], [-4.16, 1.47, 9.37], [-4.16, 5.87, 11.47], [-2.08, 4.38, 11.41], [-2.08, 2.94, 13.51], [-4.16, 1.47, 13.51], [-4.16, 0.0, 15.59], [-2.08, 4.41, 15.59], [-2.08, 2.94, 17.67], [-4.16, 1.47, 17.67], [-4.16, 0.0, 19.76], [-2.08, 4.41, 19.76], [-2.08, 2.94, 21.84], [-4.16, 1.47, 21.84], [-4.16, 0.01, 23.92], [-2.08, 4.41, 23.94], [-2.08, 2.89, 26.0], [-4.2, 1.52, 25.99], [-4.24, 5.79, 27.94], [-2.09, 4.42, 28.03], [-0.0, 5.47, 7.71], [-6.24, 4.23, 7.05], [-6.24, 2.93, 9.27], [-8.32, 1.47, 9.37], [-8.32, 5.87, 11.47], [-6.24, 4.38, 11.41], [-6.24, 2.94, 13.51], [0.0, 1.47, 13.51], [0.0, 0.0, 15.59], [-6.24, 4.41, 15.59], [-6.24, 2.94, 17.67], [0.0, 1.47, 17.67], [0.0, 0.0, 19.76], [-6.24, 4.41, 19.76], [-6.24, 2.94, 21.84], [0.0, 1.47, 21.84], [-0.01, 0.01, 23.93], [-6.25, 4.45, 23.87], [-6.24, 3.05, 25.98], [-8.29, 1.52, 26.0], [-8.26, 5.78, 27.96], [-6.24, 4.3, 28.15], [-2.14, 4.04, 41.01], [-3.53, 5.52, 40.29], [-3.54, 4.05, 38.63], [-4.92, 5.52, 37.78], [-2.14, 4.05, 36.16], [-3.53, 5.52, 35.33], [-3.56, 4.05, 33.66], [-4.9, 5.57, 32.89], [-2.14, 4.02, 30.44], [-3.58, 5.64, 30.42], [-2.14, 1.1, 41.01], [-3.53, 2.57, 40.29], [-3.54, 1.1, 38.63], [-4.92, 2.58, 37.78], [-2.14, 1.1, 36.16], [-3.53, 2.58, 35.33], [-3.51, 1.11, 33.71], [-4.92, 2.55, 32.9], [-2.15, 1.11, 31.31], [-3.55, 2.52, 30.46], [-4.92, 4.04, 41.01], [-6.31, 5.52, 40.29], [-6.31, 4.05, 38.63], [-7.7, 5.52, 37.78], [-4.92, 4.05, 36.16], [-6.31, 5.52, 35.33], [-6.31, 4.1, 33.61], [-7.71, 5.58, 32.89], [-4.84, 4.07, 31.24], [-6.31, 5.62, 30.59], [-4.92, 1.1, 41.01], [-6.31, 2.57, 40.29], [-6.31, 1.1, 38.63], [-7.7, 2.58, 37.78], [-4.92, 1.1, 36.16], [-6.31, 2.58, 35.33], [-6.3, 1.13, 33.72], [-7.7, 2.54, 32.91], [-4.93, 1.15, 31.21], [-6.31, 2.54, 30.55], [-7.69, 4.04, 41.01], [-0.76, 5.52, 40.29], [-0.76, 4.05, 38.63], [-2.15, 5.52, 37.78], [-7.69, 4.05, 36.16], [-0.76, 5.52, 35.33], [-0.73, 4.05, 33.66], [-2.15, 5.58, 32.94], [-7.77, 4.07, 31.26], [-0.71, 5.63, 30.43], [-7.69, 1.1, 41.01], [-0.76, 2.57, 40.29], [-0.76, 1.1, 38.63], [-2.15, 2.58, 37.78], [-7.69, 1.1, 36.16], [-0.76, 2.58, 35.33], [-0.78, 1.11, 33.71], [-2.14, 2.55, 32.95], [-7.69, 1.15, 31.2], [-0.74, 2.52, 30.46]], "largest_force_eV_per_A": 0.046}, "run_times": ["structure search with the learned potential PET-MAD and D3 (104 atoms): 168 s on 16 vCPUs (AMD EPYC).", "r²SCAN+rVV10 potentials and edges of a bulk crystal in our DFT code (2 atoms): 13 s on 16 vCPUs (Intel Xeon).", "HSE06 band edges of a bulk crystal in our DFT code (2 atoms): 19 s on 16 vCPUs (Intel Xeon).", "r²SCAN+rVV10 relaxation of a slab in our DFT code, 3 runs (44 to 104 atoms): 25 to 288 s each on 16 vCPUs (AMD EPYC).", "r²SCAN+rVV10 single point of a slab in our DFT code, 3 runs (44 to 104 atoms): 39 to 182 s each on 16 vCPUs (AMD EPYC)."]}